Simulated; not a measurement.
{"material": "Pnma PtGe(101) on R-3c AlF₃(01-12)", "family": "metals on semiconductors and insulators", "design": {"substrate": "AlF3", "film": "PtGe", "fit": 1}, "method": "One abrupt interface between two stoichiometric slabs in vacuum, at 0 K, with the film strained to the substrate. Indices are on the axes of each space group's standard setting. Each crystal was relaxed beforehand in r²SCAN+rVV10 in VASP. The learned potential PET-MAD ranked its faces and endings, and with D3 chose the arrangement, and but for magnetic metals and some other magnets set the film's thinning and inner displacements and each slab's far face, which DFT holds as they are. r²SCAN+rVV10 in our DFT code (PAW, 480 eV, dipole correction) relaxed up to 6 Å on each side of the interface, and the same atoms of each slab alone, for up to three pairs of endings. The values are those of the pair with the highest work of separation less the cost of its two cuts, which is the potential's less what the bare slabs gain in DFT. Band edges are those of the unstrained bulk crystals in HSE06, plus any spin–orbit shift from r²SCAN in VASP, lined up by the atoms' potentials in each slab's middle, and followed to the interface along any field there.", "check_against_measurements": {"summary": "The barriers were compared with published measurements on 249 pairs, whatever face was measured and with a pair's two barriers related by its measured gap, and were 0.45 eV off for electrons and 0.53 for holes (root mean square), with the largest misses on wide gaps. Their differences between two substrates under one metal beat predicting none, though for electrons only narrowly without the gaps of over 5 eV, but those between two metals on one substrate didn't: they were 0.44 eV off against 0.38, though 70% of those measured at 0.2 eV or more had the right sign. The works were compared with those of 62 pairs, mostly from liquid drops on ceramics or glass and then raised by 28% (the median by which the solid metals' calculated surface energies exceed their liquids' measured surface tensions), and were 0.76 J/m² too high on average, most of all on nitrides, SiC and diamond, and their differences were worse than predicting none (1.04 against 0.54 J/m²). The dipole is unchecked. Where two metals' barriers were calculated to differ by 0.65 eV or more, the measured difference was typically a third of that, so a ranking of metals is the calculation's, and may not hold in real contacts. The 25 electron barriers that were calculated at 0.6 eV or less, with 1.5 eV or more for holes, were 0.5 eV too low on average. About a fifth of the library was added after this comparison: most of its magnets, ordered alloys and semimetals, every crystal of over 24 atoms, and those with Pr, Nd or a noble gas. Eleven electron barriers with those metals, seven of them Cr's, were then 0.77 eV off, or 0.43 without Cr on BN, which was 2.2 eV too low. Three more were stopped unfinished.", "properties": {"electron barrier": {"bar": "missed, with an error in a change of substrate of 0.63 eV, against a bar of 0.40 and 1.31 for predicting no change", "least_change_taken_as_resolved": "0.65 eV"}, "hole barrier": {"bar": "missed, with an error in a change of substrate of 0.80 eV, against a bar of 0.40 and 1.71 for predicting no change", "least_change_taken_as_resolved": "0.8 eV"}}, "failed": {"a barrier's change between two metals on one substrate": "an error of 0.44 eV, against a bar of 0.40 and 0.38 for predicting no change", "work of separation": "an error in a change of 1.04 J/m², against a bar of 0.45 and 0.54 for predicting no change"}}, "known_limit": "Against measurements of liquid metals on crystals with a gap, this method's works of separation did worse than predicting no change. They are those of ideal, clean faces, and can be many times the measured ones, above all on diamond, SiC and nitrides. Our DFT code often warns that a k-mesh, which is shifted off Γ, lacks the crystal's symmetry. For 107 bulk crystals with that warning, the HSE06 gaps were within 0.1 eV of VASP's. Its effect on the slabs is untested.", "warnings": ["Nothing tests how far the two crystals would react in time, or whether this interface could be grown. Other faces, endings or oxygen contents can give very different values."], "caution": "Some of these results are doubtful; see the notes after them.", "substrate": {"formula": "AlF3", "space_group": "R-3c", "lattice_lengths_A": [4.795, 4.795, 12.48], "face": "(01-12)", "cells_in_the_ending": 1, "outer_planes_before_relaxing": "F, F₂ at 1.4 Å, Al₂ at 1.7 Å, F₂ at 2.1 Å (the cut goes through a plane of F₂, and leaves it partly filled, with F)", "on_the_relaxed_bare_face": "each element's outermost atom lies at a depth of 0.0 Å for F and 1.6 Å for Al", "hse06_gap_eV": 10.75, "r2scan_rvv10_gap_without_spin_orbit_coupling_eV": 9.22, "spin_orbit_coupling_included": false, "bare_ionisation_energy_eV": 13.57, "bare_electron_affinity_eV": 2.83}, "film": {"formula": "PtGe", "space_group": "Pnma", "lattice_lengths_A": [5.757, 3.713, 6.092], "face": "(101)", "cells_in_the_ending": 1, "outer_planes_before_relaxing": "Pt₂Ge, Ge at 0.9 Å, Ge at 1.7 Å, Pt₂Ge at 2.5 Å", "on_the_relaxed_bare_face": "each element's outermost atom lies at a depth of 0.0 Å for Ge and 0.2 Å for Pt", "note": "The lattice lengths are the unstrained crystal's, and the bare levels the strained film's.", "bare_work_function_eV": 4.99}, "fit": "3 cells of PtGe(101) on 4 of AlF₃(01-12), with [1-1-1] along [2-1-10], in 95.8 Å² and 264 atoms; the film is strained by +4.6% and −1.9% in the plane and −0.7% along its normal", "values": {"electron_barrier_eV": 2.23, "hole_barrier_eV": 8.52, "work_of_separation_J_per_m2": 0.31, "shortest_distance_across_A": 2.22, "interface_dipole_eV": -0.06}, "standard_errors": {}, "definitions": {"electron_barrier_eV": "The substrate's conduction edge less the Fermi level.", "hole_barrier_eV": "The Fermi level less the substrate's valence edge.", "work_of_separation_J_per_m2": "The energy to part the interface into two relaxed slabs, with the film still strained.", "shortest_distance_across_A": "The shortest distance between an atom of the substrate and one of the film.", "interface_dipole_eV": "How far joining raises the film's levels against the substrate's, from where a common vacuum level puts them."}, "search": ["the learned potential PET-MAD, with D3's dispersion, relaxed 64 placings of 2 pairs of endings, and has a work of separation of 0.44 J/m² for this one", "AlF₃ ends, before relaxing and in one cell of its face, in F, F₂ at 1.4 Å, Al₂ at 1.7 Å, F₂ at 2.1 Å (the cut goes through a plane of F₂, and leaves it partly filled, with F)", "PtGe ends, before relaxing and in one cell of its face, in Pt₂Ge, Ge at 0.9 Å, Ge at 1.7 Å, Pt₂Ge at 2.5 Å"], "other_endings": ["in the same DFT with PtGe ending in Ge, Pt₂Ge at 0.8 Å, Pt₂Ge at 2.5 Å, which ranks 0.05 J/m² behind: electron barrier 2.23 eV, hole barrier 8.52 eV, dipole +0.01 eV and work of separation 0.29 J/m², with a bare work function of 5.07 eV for PtGe and Ge–F nearest across (its joined cell's furthest atom, of Ge, moved 1.15 Å)"], "bonding": "shortest distance across 2.22 Å (Ge–F, the film's atom first); contacts within 1.17 times their covalent radii and 0.7 Å of both atoms' shortest: none", "structure": {"cell_A": [[-9.59, 0.0, 0.0], [-4.795, -9.994, 0.0], [0.0, 0.0, 48.0]], "symbols": "F F F Al Al F F F F F F Al Al F F F F F F Al Al F F F F F F Al Al F F F F F F Al Al F F F F F F Al Al F F F F F F Al Al F F F F F F Al Al F F F F F F Al Al F F F F F F Al Al F F F F F F Al Al F F F F F F Al Al F F F F F F Al Al F F F F F F Al Al F F F F F F Al Al F F F F F F Al Al F F F F F F Al Al F F F F F F Al Al F F F F F F Al Al F F F F F F Al Al F F F F F F Al Al F F F F F F Al Al F F F F F F Al Al F F F F F F Al Al F F F Pt Pt Ge Ge Ge Ge Pt Pt Pt Pt Ge Ge Ge Ge Pt Pt Pt Pt Ge Ge Ge Ge Pt Pt Pt Pt Ge Ge Ge Ge Pt Pt Pt Pt Ge Ge Ge Ge Pt Pt Pt Pt Ge Ge Ge Ge Pt Pt Pt Pt Ge Ge Ge Ge Pt Pt Pt Pt Ge Ge Ge Ge Pt Pt Pt Pt Ge Ge Ge Ge Pt Pt", "substrate_atoms": 192, "positions_from_the_learned_potential_A": [[-5.28, -3.88, 7.1], [-8.07, -2.95, 8.48], [-8.48, -0.5, 8.42], [-4.76, -4.01, 8.68], [-7.2, -1.53, 9.03], [-6.16, -0.12, 9.14], [-5.74, -2.51, 9.19], [-7.74, -1.61, 10.67], [-9.12, -4.11, 10.53], [-5.76, -0.69, 11.97], [-6.24, -3.19, 11.97], [-7.19, -1.71, 12.37], [-4.79, -4.2, 12.29], [-8.63, -2.72, 12.69], [-8.15, -0.23, 12.69], [-5.28, -4.3, 14.07], [-6.71, -1.81, 14.07], [-8.15, -3.39, 15.45], [-8.63, -0.89, 15.45], [-4.8, -4.4, 15.8], [-7.19, -1.91, 15.8], [-6.24, -0.42, 16.14], [-5.75, -2.92, 16.14], [-7.68, -2.0, 17.52], [-9.11, -4.5, 17.52], [-5.75, -1.09, 18.9], [-6.24, -3.58, 18.9], [-7.19, -2.1, 19.25], [-4.8, -4.6, 19.25], [-8.63, -3.12, 19.6], [-8.15, -0.62, 19.6], [-5.28, -4.7, 20.98], [-6.71, -2.2, 20.98], [-8.13, -3.78, 22.38], [-8.63, -1.31, 22.42], [-4.78, -4.81, 22.66], [-7.17, -2.31, 22.74], [-6.21, -0.83, 23.11], [-5.73, -3.33, 23.11], [-7.61, -2.41, 24.57], [-9.0, -4.9, 24.38], [-5.78, -1.4, 26.04], [-6.21, -4.02, 25.99], [-7.22, -2.51, 26.38], [-9.56, -4.99, 26.0], [-8.71, -3.58, 26.62], [-8.32, -1.03, 26.65], [-6.81, -2.55, 28.03], [-10.07, -3.88, 7.1], [-3.28, -2.95, 8.48], [-3.69, -0.5, 8.42], [-9.56, -4.01, 8.68], [-2.4, -1.53, 9.03], [-1.37, -0.12, 9.14], [-10.54, -2.51, 9.19], [-2.94, -1.61, 10.67], [-4.33, -4.11, 10.53], [-0.96, -0.69, 11.97], [-11.03, -3.19, 11.97], [-2.39, -1.71, 12.37], [-9.58, -4.2, 12.29], [-3.84, -2.72, 12.69], [-3.35, -0.23, 12.69], [-10.07, -4.3, 14.07], [-1.91, -1.81, 14.07], [-3.35, -3.39, 15.45], [-3.84, -0.89, 15.45], [-9.59, -4.4, 15.8], [-2.4, -1.91, 15.8], [-1.44, -0.42, 16.14], [-10.55, -2.92, 16.14], [-2.88, -2.0, 17.52], [-4.31, -4.5, 17.52], [-0.96, -1.09, 18.9], [-11.03, -3.58, 18.9], [-2.4, -2.1, 19.25], [-9.59, -4.6, 19.25], [-3.84, -3.12, 19.6], [-3.35, -0.62, 19.6], [-10.07, -4.7, 20.98], [-1.91, -2.2, 20.98], [-3.33, -3.8, 22.35], [-3.83, -1.3, 22.37], [-9.58, -4.8, 22.65], [-2.39, -2.31, 22.7], [-1.42, -0.84, 23.1], [-10.53, -3.33, 23.09], [-2.92, -2.42, 24.47], [-4.24, -4.89, 24.4], [-0.98, -1.42, 25.78], [-11.03, -4.02, 25.87], [-2.42, -2.49, 26.19], [-4.75, -4.99, 26.04], [-3.84, -3.57, 26.59], [-3.42, -1.01, 26.59], [-1.8, -2.52, 27.79], [-5.28, -8.87, 7.1], [-8.07, -7.95, 8.48], [-8.48, -5.49, 8.42], [-4.76, -9.01, 8.68], [-7.2, -6.53, 9.03], [-6.16, -5.11, 9.14], [-5.74, -7.51, 9.19], [-7.74, -6.6, 10.67], [-9.12, -9.11, 10.53], [-5.76, -5.69, 11.97], [-6.24, -8.18, 11.97], [-7.19, -6.71, 12.37], [-4.79, -9.2, 12.29], [-8.63, -7.72, 12.69], [-8.15, -5.22, 12.69], [-5.28, -9.3, 14.07], [-6.71, -6.8, 14.07], [-8.15, -8.38, 15.45], [-8.63, -5.89, 15.45], [-4.8, -9.4, 15.8], [-7.19, -6.9, 15.8], [-6.24, -5.42, 16.14], [-5.75, -7.92, 16.14], [-7.68, -7.0, 17.52], [-9.11, -9.5, 17.52], [-5.75, -6.08, 18.9], [-6.24, -8.58, 18.9], [-7.19, -7.1, 19.25], [-4.8, -9.6, 19.25], [-8.63, -8.12, 19.6], [-8.15, -5.62, 19.6], [-5.28, -9.7, 20.98], [-6.71, -7.2, 20.98], [-8.12, -8.78, 22.38], [-8.63, -6.3, 22.38], [-4.79, -9.8, 22.66], [-7.18, -7.3, 22.72], [-6.21, -5.82, 23.11], [-5.74, -8.32, 23.1], [-7.64, -7.42, 24.55], [-9.0, -9.91, 24.39], [-5.77, -6.43, 25.93], [-6.24, -9.01, 26.02], [-7.22, -7.48, 26.34], [-9.54, -9.98, 26.02], [-8.69, -8.56, 26.65], [-8.28, -6.0, 26.65], [-6.73, -7.48, 27.97], [-10.07, -8.87, 7.1], [-12.87, -7.95, 8.48], [-3.69, -5.49, 8.42], [-9.56, -9.01, 8.68], [-11.99, -6.53, 9.03], [-10.96, -5.11, 9.14], [-10.54, -7.51, 9.19], [-12.53, -6.6, 10.67], [-13.92, -9.11, 10.53], [-10.55, -5.69, 11.97], [-11.03, -8.18, 11.97], [-11.98, -6.71, 12.37], [-9.58, -9.2, 12.29], [-3.84, -7.72, 12.69], [-3.35, -5.22, 12.69], [-10.07, -9.3, 14.07], [-11.5, -6.8, 14.07], [-12.94, -8.38, 15.45], [-3.84, -5.89, 15.45], [-9.59, -9.4, 15.8], [-11.99, -6.9, 15.8], [-11.03, -5.42, 16.14], [-10.55, -7.92, 16.14], [-12.47, -7.0, 17.52], [-13.9, -9.5, 17.52], [-10.55, -6.08, 18.9], [-11.03, -8.58, 18.9], [-11.99, -7.1, 19.25], [-9.59, -9.6, 19.25], [-13.43, -8.12, 19.6], [-3.35, -5.62, 19.6], [-10.07, -9.7, 20.98], [-11.5, -7.2, 20.98], [-12.92, -8.79, 22.39], [-3.82, -6.3, 22.38], [-9.58, -9.8, 22.66], [-11.96, -7.3, 22.72], [-11.0, -5.82, 23.12], [-10.53, -8.32, 23.11], [-12.43, -7.4, 24.52], [-13.83, -9.86, 24.39], [-10.59, -6.42, 25.91], [-11.01, -9.01, 25.8], [-12.0, -7.53, 26.3], [-14.36, -9.98, 26.01], [-13.48, -8.57, 26.6], [-3.46, -6.04, 26.67], [-11.41, -7.75, 27.89], [-6.21, -8.39, 40.7], [-11.1, -8.34, 40.68], [-0.7, -0.79, 40.9], [-8.77, -9.33, 40.27], [-10.06, -6.8, 39.2], [-5.45, -8.8, 38.46], [-7.81, -7.78, 38.35], [-9.51, -1.19, 38.29], [-10.13, -6.86, 36.72], [-2.19, -0.19, 36.72], [-9.31, -9.22, 36.63], [-9.4, -1.18, 35.87], [-5.93, -8.64, 35.05], [-9.2, -7.25, 34.3], [-13.14, -9.63, 34.19], [-8.37, -9.6, 34.22], [-5.83, -8.62, 32.61], [-10.71, -8.67, 32.56], [-9.88, -1.03, 32.47], [-8.46, -9.67, 31.74], [-9.76, -7.13, 30.67], [-5.07, -9.11, 30.09], [-7.48, -8.18, 30.18], [-9.17, -1.49, 30.22], [-4.61, -5.06, 40.7], [-9.51, -5.01, 40.68], [-3.89, -7.45, 40.9], [-7.18, -6.0, 40.27], [-8.46, -3.47, 39.2], [-3.85, -5.47, 38.46], [-6.21, -4.45, 38.35], [-12.71, -7.85, 38.29], [-8.53, -3.53, 36.72], [-5.39, -6.85, 36.72], [-7.71, -5.88, 36.63], [-12.59, -7.84, 35.87], [-4.33, -5.31, 35.05], [-7.6, -3.93, 34.28], [-11.54, -6.3, 34.2], [-6.78, -6.29, 34.2], [-4.2, -5.28, 32.62], [-9.1, -5.37, 32.58], [-13.08, -7.67, 32.43], [-6.89, -6.39, 31.69], [-8.15, -3.83, 30.66], [-3.46, -5.67, 30.04], [-5.84, -4.8, 30.24], [-12.39, -8.08, 30.18], [-3.01, -1.73, 40.7], [-7.91, -1.68, 40.68], [-2.3, -4.12, 40.9], [-5.58, -2.67, 40.27], [-6.86, -0.14, 39.2], [-2.25, -2.14, 38.46], [-4.61, -1.12, 38.35], [-11.11, -4.52, 38.29], [-6.93, -0.19, 36.72], [-3.79, -3.52, 36.72], [-6.11, -2.55, 36.63], [-11.0, -4.51, 35.87], [-2.73, -1.98, 35.05], [-6.01, -0.59, 34.29], [-9.93, -2.97, 34.2], [-5.19, -2.96, 34.2], [-2.65, -1.96, 32.67], [-7.48, -2.01, 32.54], [-11.46, -4.33, 32.49], [-5.23, -3.0, 31.7], [-6.53, -0.45, 30.66], [-1.87, -2.41, 29.92], [-4.19, -1.44, 30.21], [-10.73, -4.77, 30.23]], "relaxed_positions_A": [[-5.28, -3.88, 7.1], [-8.07, -2.95, 8.48], [-8.48, -0.5, 8.42], [-4.76, -4.01, 8.68], [-7.2, -1.53, 9.03], [-6.16, -0.12, 9.14], [-5.74, -2.51, 9.19], [-7.74, -1.61, 10.67], [-9.12, -4.11, 10.53], [-5.76, -0.69, 11.97], [-6.24, -3.19, 11.97], [-7.19, -1.71, 12.37], [-4.79, -4.2, 12.29], [-8.63, -2.72, 12.69], [-8.15, -0.23, 12.69], [-5.28, -4.3, 14.07], [-6.71, -1.81, 14.07], [-8.15, -3.39, 15.45], [-8.63, -0.89, 15.45], [-4.8, -4.4, 15.8], [-7.19, -1.91, 15.8], [-6.24, -0.42, 16.14], [-5.75, -2.92, 16.14], [-7.68, -2.0, 17.52], [-9.11, -4.5, 17.52], [-5.75, -1.09, 18.9], [-6.24, -3.58, 18.9], [-7.19, -2.1, 19.25], [-4.8, -4.6, 19.25], [-8.63, -3.12, 19.6], [-8.15, -0.62, 19.6], [-5.28, -4.7, 20.98], [-6.71, -2.2, 20.98], [-8.14, -3.78, 22.36], [-8.62, -1.3, 22.38], [-4.79, -4.8, 22.7], [-7.18, -2.31, 22.76], [-6.21, -0.82, 23.08], [-5.73, -3.32, 23.07], [-7.62, -2.42, 24.53], [-9.03, -4.9, 24.39], [-5.8, -1.4, 25.92], [-6.22, -3.98, 25.97], [-7.22, -2.49, 26.39], [-9.58, -4.96, 26.04], [-8.71, -3.55, 26.58], [-8.3, -1.02, 26.59], [-6.76, -2.49, 28.0], [-10.07, -3.88, 7.1], [-3.28, -2.95, 8.48], [-3.69, -0.5, 8.42], [-9.56, -4.01, 8.68], [-2.4, -1.53, 9.03], [-1.37, -0.12, 9.14], [-10.54, -2.51, 9.19], [-2.94, -1.61, 10.67], [-4.33, -4.11, 10.53], [-0.96, -0.69, 11.97], [-11.03, -3.19, 11.97], [-2.39, -1.71, 12.37], [-9.58, -4.2, 12.29], [-3.84, -2.72, 12.69], [-3.35, -0.23, 12.69], [-10.07, -4.3, 14.07], [-1.91, -1.81, 14.07], [-3.35, -3.39, 15.45], [-3.84, -0.89, 15.45], [-9.59, -4.4, 15.8], [-2.4, -1.91, 15.8], [-1.44, -0.42, 16.14], [-10.55, -2.92, 16.14], [-2.88, -2.0, 17.52], [-4.31, -4.5, 17.52], [-0.96, -1.09, 18.9], [-11.03, -3.58, 18.9], [-2.4, -2.1, 19.25], [-9.59, -4.6, 19.25], [-3.84, -3.12, 19.6], [-3.35, -0.62, 19.6], [-10.07, -4.7, 20.98], [-1.91, -2.2, 20.98], [-3.34, -3.79, 22.36], [-3.83, -1.29, 22.32], [-9.58, -4.79, 22.68], [-2.39, -2.3, 22.72], [-1.43, -0.82, 23.06], [-10.54, -3.32, 23.07], [-2.91, -2.4, 24.45], [-4.3, -4.9, 24.43], [-1.02, -1.38, 25.73], [-11.04, -3.99, 25.79], [-2.41, -2.48, 26.21], [-4.77, -4.99, 26.14], [-3.84, -3.55, 26.57], [-3.45, -1.02, 26.55], [-1.78, -2.52, 27.77], [-5.28, -8.87, 7.1], [-8.07, -7.95, 8.48], [-8.48, -5.49, 8.42], [-4.76, -9.01, 8.68], [-7.2, -6.53, 9.03], [-6.16, -5.11, 9.14], [-5.74, -7.51, 9.19], [-7.74, -6.6, 10.67], [-9.12, -9.11, 10.53], [-5.76, -5.69, 11.97], [-6.24, -8.18, 11.97], [-7.19, -6.71, 12.37], [-4.79, -9.2, 12.29], [-8.63, -7.72, 12.69], [-8.15, -5.22, 12.69], [-5.28, -9.3, 14.07], [-6.71, -6.8, 14.07], [-8.15, -8.38, 15.45], [-8.63, -5.89, 15.45], [-4.8, -9.4, 15.8], [-7.19, -6.9, 15.8], [-6.24, -5.42, 16.14], [-5.75, -7.92, 16.14], [-7.68, -7.0, 17.52], [-9.11, -9.5, 17.52], [-5.75, -6.08, 18.9], [-6.24, -8.58, 18.9], [-7.19, -7.1, 19.25], [-4.8, -9.6, 19.25], [-8.63, -8.12, 19.6], [-8.15, -5.62, 19.6], [-5.28, -9.7, 20.98], [-6.71, -7.2, 20.98], [-8.13, -8.77, 22.36], [-8.62, -6.29, 22.37], [-4.78, -9.8, 22.67], [-7.18, -7.3, 22.75], [-6.22, -5.81, 23.09], [-5.73, -8.32, 23.06], [-7.65, -7.4, 24.51], [-9.02, -9.91, 24.38], [-5.81, -6.4, 25.92], [-6.24, -8.98, 25.95], [-7.23, -7.47, 26.34], [-9.57, -9.98, 26.03], [-8.7, -8.56, 26.57], [-8.28, -6.0, 26.59], [-6.74, -7.51, 27.95], [-10.07, -8.87, 7.1], [-12.87, -7.95, 8.48], [-3.69, -5.49, 8.42], [-9.56, -9.01, 8.68], [-11.99, -6.53, 9.03], [-10.96, -5.11, 9.14], [-10.54, -7.51, 9.19], [-12.53, -6.6, 10.67], [-13.92, -9.11, 10.53], [-10.55, -5.69, 11.97], [-11.03, -8.18, 11.97], [-11.98, -6.71, 12.37], [-9.58, -9.2, 12.29], [-3.84, -7.72, 12.69], [-3.35, -5.22, 12.69], [-10.07, -9.3, 14.07], [-11.5, -6.8, 14.07], [-12.94, -8.38, 15.45], [-3.84, -5.89, 15.45], [-9.59, -9.4, 15.8], [-11.99, -6.9, 15.8], [-11.03, -5.42, 16.14], [-10.55, -7.92, 16.14], [-12.47, -7.0, 17.52], [-13.9, -9.5, 17.52], [-10.55, -6.08, 18.9], [-11.03, -8.58, 18.9], [-11.99, -7.1, 19.25], [-9.59, -9.6, 19.25], [-13.43, -8.12, 19.6], [-3.35, -5.62, 19.6], [-10.07, -9.7, 20.98], [-11.5, -7.2, 20.98], [-12.94, -8.77, 22.34], [-3.83, -6.28, 22.37], [-9.57, -9.8, 22.67], [-11.98, -7.3, 22.74], [-11.02, -5.81, 23.07], [-10.53, -8.31, 23.05], [-12.44, -7.37, 24.48], [-13.85, -9.87, 24.38], [-10.6, -6.39, 25.86], [-11.01, -9.01, 25.74], [-11.98, -7.52, 26.28], [-14.38, -9.97, 26.03], [-13.47, -8.56, 26.54], [-3.43, -6.05, 26.6], [-11.35, -7.76, 27.83], [-6.22, -8.38, 40.6], [-11.12, -8.34, 40.58], [-0.71, -0.78, 40.81], [-8.79, -9.32, 40.18], [-10.07, -6.8, 39.1], [-5.46, -8.8, 38.36], [-7.82, -7.77, 38.25], [-9.52, -1.18, 38.19], [-10.14, -6.85, 36.62], [-2.2, -0.18, 36.62], [-9.32, -9.21, 36.53], [-9.41, -1.17, 35.77], [-5.94, -8.63, 34.95], [-9.19, -7.25, 34.19], [-13.13, -9.62, 34.11], [-8.34, -9.62, 34.13], [-5.79, -8.64, 32.52], [-10.71, -8.59, 32.47], [-9.83, -1.03, 32.38], [-8.47, -9.64, 31.68], [-9.66, -7.14, 30.61], [-5.03, -9.23, 30.01], [-7.37, -8.22, 30.16], [-9.17, -1.61, 30.12], [-4.62, -5.05, 40.6], [-9.52, -5.0, 40.58], [-3.91, -7.44, 40.81], [-7.19, -5.99, 40.18], [-8.47, -3.47, 39.1], [-3.86, -5.47, 38.36], [-6.23, -4.44, 38.25], [-12.72, -7.85, 38.19], [-8.54, -3.52, 36.62], [-5.4, -6.84, 36.62], [-7.72, -5.88, 36.53], [-12.61, -7.84, 35.77], [-4.34, -5.3, 34.95], [-7.59, -3.93, 34.18], [-11.53, -6.29, 34.13], [-6.75, -6.29, 34.08], [-4.2, -5.3, 32.54], [-9.1, -5.29, 32.48], [-13.07, -7.66, 32.31], [-6.83, -6.33, 31.59], [-8.1, -3.89, 30.54], [-3.5, -5.76, 29.84], [-5.78, -4.82, 30.06], [-12.41, -8.17, 30.07], [-3.02, -1.72, 40.6], [-7.92, -1.67, 40.58], [-2.31, -4.11, 40.81], [-5.59, -2.66, 40.18], [-6.87, -0.13, 39.1], [-2.26, -2.13, 38.36], [-4.63, -1.11, 38.25], [-11.12, -4.51, 38.19], [-6.95, -0.19, 36.62], [-3.8, -3.51, 36.62], [-6.12, -2.55, 36.53], [-11.01, -4.5, 35.77], [-2.74, -1.97, 34.95], [-6.0, -0.58, 34.18], [-9.93, -2.97, 34.12], [-5.16, -2.96, 34.1], [-2.58, -1.96, 32.57], [-7.46, -1.97, 32.45], [-11.47, -4.36, 32.36], [-5.25, -3.05, 31.6], [-6.45, -0.45, 30.61], [-1.84, -2.54, 29.99], [-4.12, -1.47, 30.21], [-10.78, -4.93, 30.1]], "largest_force_eV_per_A": 0.139}, "notes_on_the_results": {"warnings": ["AlF₃'s bare levels, and so the dipole, are those of its partly filled plane, and may be far from a real surface's. So may the line-up, where the crystals hardly bond."]}, "run_times": ["structure search with the learned potential PET-MAD and D3 (264 atoms): 1,423 s on 16 vCPUs (AMD EPYC).", "r²SCAN+rVV10 potentials and edges of a bulk crystal in our DFT code (8 atoms): 9 s on 16 vCPUs (AMD EPYC).", "HSE06 band edges of a bulk crystal in our DFT code (8 atoms): 10 s on 16 vCPUs (Intel Xeon).", "r²SCAN+rVV10 relaxation of a slab in our DFT code, 5 runs (72 to 264 atoms): 83 to 1,608 s each on 16 vCPUs (AMD EPYC).", "r²SCAN+rVV10 single point of a slab in our DFT code, 2 runs (264 atoms): 347 to 384 s each on 60 vCPUs (Intel Xeon).", "r²SCAN+rVV10 single point of a slab in our DFT code, 3 runs (72 to 192 atoms): 93 to 265 s each on 16 vCPUs (AMD EPYC)."]}